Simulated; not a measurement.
{"formula": "La6ZnGe2S14", "space_group": "P3", "property": "surface energy and band edges", "of": {"face": "(1 0 -1 1)", "terminations": ["S (out of LaS), with LaS at 0.69 Å beneath it as cut", "La, with 2 S at 0.10 Å, S at 0.41 Å, La (out of LaS) at 0.51 Å and Ge at 1.53 Å beneath it as cut"]}, "method": {"name": "r²SCAN on a slab", "program": "dft"}, "notes": ["The cut isn't flat, but goes round some atoms.", "The cut breaks 14.4 La–S (2.93 to 3.26 Å) and 0.9 Ge–S (2.23 Å) bonds per nm², for the two new faces together.", "The slab's two sides differ, so its energy and stress are their means, and any pair of numbers is in the order of the terminations.", "The slab is bare and stoichiometric. A learned potential (PET-OMat) chose its cut.", "The remaining notes are on the crystal's structure and ground state.", "The gap in r²SCAN is typically 20 to 30% too narrow, by our tests."], "caution": "Some of these results are doubtful; see the notes after them.", "values": {"mean_surface_energy_J_per_m2": null, "ionisation_energy_eV": null, "electron_affinity_eV": null}, "structure": {"cell": {"a": 10.365, "c": 5.853}, "sites": [["La", "3d", 0.125, 0.3547, 0], ["La", "3d", 0.357, 0.2301, 0.4952], ["Zn", "1a", 0, 0, 0.7433], ["Ge", "1b", "1/3", "2/3", 0.4188], ["Ge", "1c", "2/3", "1/3", 0.91], ["S", "1b", "1/3", "2/3", 0.7905], ["S", "1c", "2/3", "1/3", 0.2827], ["S", "3d", 0.0868, 0.2418, 0.5277], ["S", "3d", 0.1082, 0.5868, 0.2696], ["S", "3d", 0.2442, 0.159, 1.0015], ["S", "3d", 0.522, 0.1077, 0.7632]], "relaxed_in": "r²SCAN", "starting_structure": "a guess, made by putting other elements into another crystal's structure, and relaxing or resizing it with learned potentials", "slab": {"atoms": 115, "thickness_A": 24.5, "surface_cell": {"a": 10.36, "b": 11.9, "gamma": 115.8}}}, "ground_state": {"method": "r²SCAN", "program": "dft", "energy_above_hull_meV_per_atom": 0, "magnetic_order": "none"}, "notes_on_the_results": {"notes": ["As cut, the slab has an electric field inside, from a polar cut or from charge that passes between its sides, and it wasn't relaxed. Another termination of this face needn't have one. Such a field tilts a slab's levels, and makes its energy depend on its thickness. So its figures are unreliable, and none is given as a value."], "on_the_method": {"known_error": "None applies, since it gives no value."}}, "run_times": {"this_property": ["The learned potential PET-OMat, first guess at the structure, which DFT may not use (23 atoms): 17 s on 4 vCPUs (AMD EPYC).", "The learned potential PET-OMat, screening and relaxations of candidate slabs, 5 runs (at most 128 atoms): from 62 s (1 face) to 5.7 min (13 faces) on 16 vCPUs, summing to 14 min.", "r²SCAN single point, 28 runs: from 14 s (46 atoms, 8 k-points, cell with vacuum) to 10 min (115 atoms, 30 k-points, cell with vacuum) on 16 vCPUs, summing to 75 min.", "r²SCAN single point, 5 runs (23 atoms): from 20 s (20 k-points) to 53 s (40 k-points) on 4 vCPUs (AMD EPYC), summing to 2.9 min.", "r²SCAN single point (138 atoms, 30 k-points, cell with vacuum): 10 min on 32 vCPUs (AMD EPYC).", "r²SCAN relaxation in a fixed cell, 6 runs (cell with vacuum): from 29 s (46 atoms, 6 k-points, 5 steps) to 4.0 min (138 atoms, 4 k-points, 6 steps) on 16 vCPUs (AMD EPYC), summing to 8.5 min.", "r²SCAN single point with band energies, 3 runs (cell with vacuum): from 89 s (69 atoms, 8 k-points, bands at 22 k-points) to 10 min (138 atoms, 4 k-points, bands at 14 k-points) on 16 vCPUs, summing to 14 min.", "r²SCAN single point with band energies, 2 runs (23 atoms, bands at 1 k-point): 20 s (16 k-points) and 23 s (24 k-points) on 4 vCPUs (AMD EPYC).", "HSE06 single point with band energies (23 atoms, 24 k-points, bands at 3 k-points): 87 s on 16 vCPUs (AMD EPYC).", "HSE06 single point, 2 runs (cell with vacuum): 1.7 min (46 atoms, 3 k-points) and 7.6 min (92 atoms, 4 k-points) on 16 vCPUs (AMD EPYC).", "Together these used 39 vCPU-hours.", "These runs were for 8 cuts of its faces together."]}}